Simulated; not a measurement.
{"reaction": "CuI + Si2H6 → Cu(SiH3) + SiH3I", "what": "Silylation in the gas: I on Cu changes places with SiH3 on the Si of Si2H6.", "about": "One reaction of two uncharged molecules in the gas. The first is a precursor for atomic layer or chemical vapour deposition, a fragment of one or the product of its earlier exchanges, and the other a co-reactant, etchant, by-product or radical that it may meet. Such reactions run where doses overlap, and are only analogues of those on a surface. The reaction was listed by rule, so the same pair may react faster in another way, and its molecules may never have been made. Each is taken as a monomer, though some, such as BH3 and many of Al's, dimerise. Formulas show which atoms are joined, and no multiple bonds.", "method": {"program": "PySCF 2.15.1, in Gaussian basis sets with density fitting. Elements beyond Kr have scalar-relativistic core potentials, and lighter ones no relativity.", "search": "The learned potential OrbMol-v2 searched each molecule's shapes, conformers and spins. It sought the path from random guesses with the bonds half made, and by drawing the free molecules together, and followed each saddle down on both sides. Isomers of one complex are taken to interconvert freely.", "structures": "The lowest few forms of each molecule and the lowest path's saddles were relaxed in ωB97X-D3(BJ), in def2-TZVP with def2-SVP on C and H. So were that path's intermediates, and the reactants' complex and the deepest one where the potential binds them by over 34 kJ/mol, in one whole spin. That functional also gave the harmonic vibrations (by finite differences), the dipoles, the Mayer bond orders and the Hirshfeld charges, whose free atoms are spherical, spin-restricted Hartree–Fock ones.", "energies": "Single points on those structures in def2-TZVPD, with no counterpoise correction. ωB97M-V is the main method, and each molecule has the spin that is lowest in it. Open shells are unrestricted, and so is a singlet saddle, pair's complex or molecule with a partly filled d shell, where ωB97X-D3(BJ) finds that lower. Those states were tested for stability only in that functional, from which the others start. The d⁰ molecules of Cr, Ru and Os were tested too, unless a doubt says otherwise, but are taken as open shells only where all four functionals prefer that by 8 kJ/mol or more, since exact exchange favours it. Other singlet molecules are restricted and untested. r²SCAN has no exact exchange, and usually puts barriers too low. Spin–orbit coupling is left out, but for the levels of free O, OH and halogen atoms, which are from separate first-order PBE0 runs in our DFT code.", "CCSD(T)": "On restricted Hartree–Fock orbitals with a frozen core, in def2-TZVPP, plus MP2's change on going to def2-QZVPP. It isn't extrapolated to a complete basis. Transition metals' outer s and p shells, and the d shells of Ga to Br and In to I, are correlated in these valence bases with no counterpoise correction, which overbinds their saddles and complexes (by up to 26 kJ/mol, or 39%, in a few tests in MP2).", "thermal_terms": "Ideal gases at 1 bar, of rigid rotors with unscaled harmonic vibrations, each in one conformer. The entropy of modes under about 100 cm⁻¹ is damped by Grimme's formula. All the methods share these terms.", "rates": "Transition-state theory from the free reactants over each saddle, with Eckart's tunnelling. That is in series with their meeting, as hard spheres 5 Å across, and with the products' parting, by detailed balance with such a meeting (or for a single product, with its falling apart at kT/h). They're forward rates, in the limit of high pressure, with any complex in a steady state. An error of 10 kJ/mol changes one eightfold at 300 °C. The shared entropies' error can be tenfold too, and isn't in the spread."}, "known_errors": ["Against measurements on small molecules, ωB97M-V missed three of our five marks. Its reaction enthalpies are off by 7 kJ/mol on average (8%) in 27 cases with no transition metal, which passed, and by 20 (24%) in 14 with one, which missed. Its 16 rates of abstraction are off threefold on average, which passed. Its 12 other rates are off twentyfold, and their changes between like cases by 106%, which missed. The worst are its only two of transition metals: Ti(NMe2)4 with NH3 is ten million times too slow, for no known reason, and Fe(CO)4 with H2, which changes spin, 20,000 times too fast. Its 20 activation energies are off by 7 kJ/mol (42%), which missed. In that order CCSD(T), which lacks that Ti case, is off by 6%, 16%, elevenfold, eightfold and 21%. Four more cases have no calculated rate. Nearly all the rates are of silanes and germanes, and none is of Mo, W, Ru, Rh or Ir, nor of an exchange between centres, a silylation, an addition to an oxo or a transfer of O.", "In 47 random cases with a rate, most of them small, a separate search from other random starts gave one over ten times higher in 1 (2%), by 300,000 times, and over ten times lower in 2.", "DFT refines only the potential's lowest saddle for a stage, unless that fails. "], "molecules": {"CuI": {"spin": "singlet", "reacting_bonds": ["Cu–I 2.37 Å, order 1.04"], "charges_e": ["Cu +0.36"], "dipole_D": 5.15, "symmetry_number": 1}, "Si2H6": {"spin": "singlet", "reacting_bonds": ["Si–Si 2.33 Å, order 0.95"], "charges_e": ["Si +0.20"], "dipole_D": 0.0, "symmetry_number": 6}, "Cu(SiH3)": {"spin": "singlet", "reacting_bonds": ["Cu–Si 2.25 Å, order 1.07"], "charges_e": ["Cu +0.23"], "dipole_D": 3.42, "symmetry_number": 3}, "SiH3I": {"spin": "singlet", "reacting_bonds": ["Si–I 2.42 Å, order 1.14"], "charges_e": ["Si +0.28"], "dipole_D": 1.18, "symmetry_number": 3}}, "reaction_enthalpy_at_298_K_kJ_mol": {"ωB97M-V": 27.6, "PW6B95-D3(BJ)": 27.0, "PBE0-D3(BJ)": 28.6, "r²SCAN-D4": 17.1, "CCSD(T)": 30.5, "range": "13.4 kJ/mol, 51% of their mean size", "signs": "agree"}, "of_which_zero_point_kJ_mol": -0.1, "reaction_entropy_at_298_K_J_mol_K": 6.4, "ωB97M-V_reaction_free_energy_at_1_bar_kJ_mol": {"100 °C": 25.1, "200 °C": 24.5, "300 °C": 23.9, "400 °C": 23.5}, "paths": [{"whole_spin": "singlet", "tries": 192, "path": "The lowest found. A lower one may exist.", "stages": [{"saddle_between": "the reactants' complex and the products' complex, by descents in DFT", "imaginary_mode_cm-1": "168i", "enthalpy_over_the_free_reactants_at_298_K_kJ_mol": {"ωB97M-V": 0.2, "PW6B95-D3(BJ)": -8.6, "PBE0-D3(BJ)": -12.7, "r²SCAN-D4": -51.1, "CCSD(T)": -16.3, "range": "51.3 kJ/mol, 289% of their mean size", "signs": "too near zero to tell"}, "of_which_zero_point_kJ_mol": 4.2, "entropy_at_298_K_J_mol_K": -142.2, "parting": ["Cu–I 2.41 Å, order 0.81", "Si–Si 3.16 Å, order 0.16"], "forming": ["Cu–Si 2.28 Å, order 0.82", "Si–I 2.89 Å, order 0.45"], "other_bonds_between_the_two": ["Cu–Si 2.35 Å, order 0.56"], "charge_on_the_first_reactants_atoms_e": 0.14, "structure_Å": "Cu 0.00 0.00 0.00; I -2.06 -0.24 -1.23; Si 1.51 0.73 1.55; H 2.16 2.00 1.10; H 2.60 -0.27 1.77; H 0.89 1.00 2.88; Si -1.47 1.58 0.94; H -1.88 0.81 2.14; H -2.63 2.27 0.34; H -0.49 2.65 1.24"}], "lowest_complexes_found": [{"what": "the reactants' complex", "enthalpy_over_the_free_reactants_at_298_K_kJ_mol": {"ωB97M-V": -89.2, "PW6B95-D3(BJ)": -93.2, "PBE0-D3(BJ)": -99.9, "r²SCAN-D4": -124.5, "range": "35.3 kJ/mol, 35% of their mean size", "signs": "agree"}, "entropy_at_298_K_J_mol_K": -132.1, "parting": ["Cu–I 2.38 Å, order 1.06", "Si–Si 2.35 Å, order 0.88"], "forming": ["Cu–Si 2.41 Å, order 0.47", "Si–I 4.11 Å, order 0.02"], "other_bonds_between_the_two": ["Cu–H 1.63 Å, order 0.36"], "charge_on_the_first_reactants_atoms_e": -0.08}]}], "rates": {"°C": [100, 200, 300, 400], "log10_rate_constant_cm3_per_molecule_and_s": {"ωB97M-V": [-14.0, -13.8, -13.6, -13.5], "PW6B95-D3(BJ)": [-13.2, -12.9, -12.8, -12.8], "PBE0-D3(BJ)": [-13.2, -12.6, -12.5, -12.5], "r²SCAN-D4": [-11.6, -11.1, -10.7, -10.5], "CCSD(T)": [-13.5, -12.6, -12.3, -12.3], "range": [2.4, 2.7, 2.9, 3.0]}, "ωB97M-V_log10_chance_per_collision": [-4.5, -4.3, -4.2, -4.2], "ωB97M-V_limited_at_300_°C_by": "a saddle", "ωB97M-V_tunnelling_factor_at_the_highest_saddle": [1.0, 1.0, 1.0, 1.0]}, "doubts": ["Some of these results are doubtful; see the notes after them."], "notes_on_the_results": {"doubts": ["Its highest saddle lies below the free reactants in electronic energy, where transition-state theory overstates the rate. No barrier was sought on the way into the complex before it."]}, "run_times": ["search over shapes, conformers and spins, with the learned potential OrbMol-v2, 4 runs (2 to 8 atoms): 12 to 16 s each on 4 vCPUs (AMD EPYC, Intel Xeon).", "ωB97X-D3(BJ) relaxations and vibrations, and single points in four functionals, in PySCF, 2 runs (2 to 5 atoms): 67 to 77 s each on 16 vCPUs (AMD EPYC).", "ωB97X-D3(BJ) relaxations and vibrations, and single points in four functionals, in PySCF, 2 runs (5 to 8 atoms): 50 to 60 s each on 4 vCPUs (AMD EPYC).", "search for a reaction's path, with the learned potential OrbMol-v2, 2 runs (10 atoms): 240 to 457 s each on 16 vCPUs (AMD EPYC).", "ωB97X-D3(BJ) saddle search and vibrations, and single points in four functionals, in PySCF (10 atoms): 1,185 s on 8 vCPUs (Intel Xeon).", "ωB97X-D3(BJ) relaxation of a complex, its vibrations, and single points in four functionals, in PySCF (10 atoms): 292 s on 8 vCPUs (AMD EPYC).", "CCSD(T) in a triple-zeta basis, and MP2 in that and a quadruple-zeta one, in PySCF (10 atoms): 958 s on 16 vCPUs (AMD EPYC).", "CCSD(T) in a triple-zeta basis, and MP2 in that and a quadruple-zeta one, in PySCF, 4 runs (2 to 8 atoms): 39 to 81 s each on 4 vCPUs (AMD EPYC)."]}